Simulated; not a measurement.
{"material": "Pmn2₁ Cu₂MgSiS₄(110) on Pnnm RuSb₂(010)", "family": "junctions of semiconductors and insulators", "design": {"substrate": "RuSb2", "film": "Cu2MgSiS4", "fit": 1}, "method": "One abrupt interface between two stoichiometric slabs in vacuum, at 0 K, with the film strained to the substrate. Indices are on the axes of each space group's standard setting. Each crystal was relaxed beforehand in r²SCAN+rVV10 in VASP. The learned potential PET-MAD ranked its faces and endings, and with D3 chose the arrangement, and but for magnetic metals and some other magnets set the film's thinning and inner displacements and each slab's far face, which DFT holds as they are. r²SCAN+rVV10 in our DFT code (PAW, 480 eV, dipole correction) relaxed up to 6 Å on each side of the interface, and the same atoms of each slab alone, for up to three pairs of endings. The values are those of the pair with the highest work of separation less the cost of its two cuts, which is the potential's less what the bare slabs gain in DFT. Band edges are those of the unstrained bulk crystals in HSE06, plus any spin–orbit shift from r²SCAN in VASP, lined up by the atoms' potentials in each slab's middle, and followed to the interface along any field there.", "check_against_measurements": {"summary": "The valence offsets were compared with published measurements on 103 pairs, whatever face was measured, and the conduction offsets on 40, many of them derived from measured gaps. They were 0.91 and 0.93 eV off (root mean square). Half of the valence offsets were within 0.38 eV, but 19 missed by over 1 eV, and the worst by 3.9 eV. Sorted afterwards, those with a face that is said to be made neutral by a partly filled plane, or with a warning of a field, did no better than predicting no change, and those with a gap of over 6 eV were about 1.2 eV off. The work and the dipole are unchecked. About a fifth of the library was added after this comparison: most of its magnets, ordered alloys and semimetals, every crystal of over 24 atoms, and those with Pr, Nd or a noble gas.", "properties": {"valence offset": {"bar": "missed, with a mean error in a change of 0.92 eV, against a bar of 0.35 and 1.76 for predicting no change", "least_change_taken_as_resolved": "0.95 eV"}, "conduction offset": {"bar": "missed, with a mean error in a change of 0.70 eV, against a bar of 0.35 and 1.42 for predicting no change", "least_change_taken_as_resolved": "0.95 eV"}}}, "warnings": ["Nothing tests how far the two crystals would react in time, or whether this interface could be grown. Other faces, endings or oxygen contents can give very different values."], "caution": "Some of these results are doubtful; see the notes after them.", "substrate": {"formula": "RuSb2", "space_group": "Pnnm", "lattice_lengths_A": [5.96, 6.696, 3.201], "face": "(010)", "cells_in_the_ending": 1, "outer_planes_before_relaxing": "Sb, Ru at 0.9 Å, Sb at 1.9 Å", "on_the_relaxed_bare_face": "each element's outermost atom lies at a depth of 0.0 Å for Sb and 1.1 Å for Ru", "hse06_gap_eV": 0.52, "r2scan_rvv10_gap_without_spin_orbit_coupling_eV": 0.17, "spin_orbit_coupling_included": true, "bare_ionisation_energy_eV": 5.37, "bare_electron_affinity_eV": 4.85}, "film": {"formula": "Cu2MgSiS4", "space_group": "Pmn2_1", "lattice_lengths_A": [7.507, 6.385, 6.154], "face": "(110)", "cells_in_the_ending": 1, "outer_planes_before_relaxing": "MgS, CuS at 0.4 Å, CuS at 1.2 Å, SiS at 1.7 Å", "on_the_relaxed_bare_face": "each element's outermost atom lies at a depth of 0.0 Å for S, 0.7 Å for Mg, 1.0 Å for Cu and 1.6 Å for Si", "note": "The lattice lengths are the unstrained crystal's, and the bare levels the strained film's.", "hse06_gap_eV": 3.11, "r2scan_rvv10_gap_without_spin_orbit_coupling_eV": 2.24, "spin_orbit_coupling_included": true, "bare_ionisation_energy_eV": 5.69, "bare_electron_affinity_eV": 2.58}, "fit": "1 cell of Cu₂MgSiS₄(110) on 3 of RuSb₂(010), with [001] along [100], in 57.2 Å² and 127 atoms; the film is strained by −2.5% and −3.1% in the plane and +3.0% along its normal", "values": {"valence_offset_eV": -0.73, "conduction_offset_eV": 1.85, "work_of_separation_J_per_m2": 0.44, "shortest_distance_across_A": 2.59, "interface_dipole_eV": -0.41, "alignment": "straddling (type I), with the lower conduction edge in RuSb₂ and the higher valence edge in RuSb₂"}, "standard_errors": {}, "definitions": {"valence_offset_eV": "The film's valence edge less the substrate's.", "conduction_offset_eV": "The film's conduction edge less the substrate's.", "work_of_separation_J_per_m2": "The energy to part the interface into two relaxed slabs, with the film still strained.", "shortest_distance_across_A": "The shortest distance between an atom of the substrate and one of the film.", "interface_dipole_eV": "How far joining raises the film's levels against the substrate's, from where a common vacuum level puts them."}, "search": ["the learned potential PET-MAD, with D3's dispersion, relaxed 32 placings, and has a work of separation of 0.59 J/m² for this one", "RuSb₂ ends, before relaxing and in one cell of its face, in Sb, Ru at 0.9 Å, Sb at 1.9 Å", "Cu₂MgSiS₄ ends, before relaxing and in one cell of its face, in MgS, CuS at 0.4 Å, CuS at 1.2 Å, SiS at 1.7 Å"], "other_endings": [], "bonding": "shortest distance across 2.59 Å (Cu–Sb, the film's atom first); contacts within 1.17 times their covalent radii and 0.7 Å of both atoms' shortest: Cu–Sb 1.7 per nm² at 2.59 Å, S–Ru 1.7 per nm² at 2.62 Å, Mg–Sb 1.7 per nm² at 2.77 Å, S–Sb 1.7 per nm² at 2.85 Å", "structure": {"cell_A": [[0.0, 5.96, 0.0], [-9.604, 0.0, 0.0], [0.0, 0.0, 56.0]], "symbols": "Sb Ru Sb Sb Ru Sb Sb Ru Sb Sb Ru Sb Sb Ru Sb Sb Ru Sb Sb Ru Sb Sb Ru Sb Sb Ru Sb Sb Ru Sb Sb Ru Sb Sb Ru Sb Sb Ru Sb Sb Ru Sb Sb Ru Sb Sb Ru Sb Sb Ru Sb Sb Ru Sb Sb Ru Sb Sb Ru Sb Sb Ru Sb Mg S Cu S Cu S Si S S Si S Cu S Cu S Mg Mg S Cu S Cu S Si S S Si S Cu S Cu S Mg Mg S Cu S Cu S Si S S Si S Cu S Cu S Mg Mg S Cu S Cu S Si S S Si S Cu S Cu S Mg", "substrate_atoms": 63, "positions_from_the_learned_potential_A": [[-4.8, 4.1, 6.6], [-6.4, 5.88, 7.74], [-4.8, 1.88, 8.51], [-6.4, 4.86, 10.04], [-4.8, 2.97, 10.96], [-6.4, 1.08, 11.91], [-4.8, 4.06, 13.36], [-6.4, 0.0, 14.31], [-4.8, 1.9, 15.26], [-6.4, 4.87, 16.71], [-4.8, 2.98, 17.66], [-6.4, 1.08, 18.6], [-4.8, 4.06, 20.06], [-6.4, 0.0, 21.0], [-4.8, 1.9, 21.95], [-6.4, 4.87, 23.4], [-4.8, 2.99, 24.34], [-6.36, 1.09, 25.29], [-4.74, 4.14, 26.69], [-6.19, 0.06, 27.71], [-4.67, 2.02, 28.52], [-1.6, 4.1, 6.6], [-3.2, 5.88, 7.74], [-1.6, 1.88, 8.51], [-3.2, 4.86, 10.04], [-1.6, 2.97, 10.96], [-3.2, 1.08, 11.91], [-1.6, 4.06, 13.36], [-3.2, 0.0, 14.31], [-1.6, 1.9, 15.26], [-3.2, 4.87, 16.71], [-1.6, 2.98, 17.66], [-3.2, 1.08, 18.6], [-1.6, 4.06, 20.06], [-3.2, 0.0, 21.0], [-1.6, 1.9, 21.95], [-3.2, 4.87, 23.4], [-1.61, 2.99, 24.36], [-3.19, 1.09, 25.25], [-1.65, 4.02, 26.82], [-3.17, 0.1, 27.58], [-1.69, 1.93, 28.87], [-8.0, 4.1, 6.6], [-9.6, 5.88, 7.74], [-8.0, 1.88, 8.51], [-0.0, 4.86, 10.04], [-8.01, 2.97, 10.96], [0.0, 1.08, 11.91], [-8.0, 4.06, 13.36], [0.0, 0.0, 14.31], [-8.0, 1.9, 15.26], [0.0, 4.87, 16.71], [-8.0, 2.98, 17.66], [0.0, 1.08, 18.6], [-8.0, 4.06, 20.06], [0.0, 0.0, 21.0], [-8.0, 1.9, 21.95], [0.0, 4.87, 23.4], [-8.0, 3.0, 24.4], [-0.03, 1.09, 25.25], [-8.04, 4.31, 26.77], [-0.27, 0.11, 27.6], [-8.06, 1.8, 28.15], [-4.93, 0.05, 48.63], [-5.46, 2.23, 49.4], [-3.59, 2.83, 48.38], [-2.82, 4.91, 48.78], [-8.64, 0.13, 47.52], [-8.7, 2.15, 48.3], [-6.77, 2.75, 47.78], [-6.77, 4.88, 47.65], [-2.34, 1.77, 46.9], [-2.35, 5.6, 46.83], [-0.44, 4.84, 46.38], [-0.23, 2.55, 46.4], [-6.11, 2.01, 45.84], [-5.84, 5.72, 45.73], [-3.73, 5.02, 45.28], [-3.83, 2.59, 45.18], [-9.24, 5.63, 44.25], [-9.36, 2.06, 44.23], [-7.23, 2.7, 43.92], [-6.98, 4.95, 43.83], [-3.01, 5.7, 43.24], [-2.99, 1.98, 42.97], [-1.02, 2.7, 42.63], [-1.04, 4.81, 42.53], [-6.36, 1.82, 42.02], [-6.38, 5.67, 41.92], [-4.41, 4.97, 41.57], [-4.41, 2.73, 41.32], [-0.42, 1.98, 40.71], [-0.2, 5.7, 40.62], [-7.65, 5.03, 40.32], [-7.73, 2.61, 40.2], [-3.7, 5.61, 39.32], [-3.79, 2.07, 39.23], [-1.66, 2.7, 38.91], [-1.41, 4.95, 38.82], [-7.04, 5.7, 38.23], [-7.02, 1.98, 37.96], [-5.05, 2.7, 37.62], [-5.08, 4.81, 37.52], [-0.79, 1.82, 37.01], [-0.81, 5.67, 36.91], [-8.44, 4.97, 36.56], [-8.44, 2.73, 36.31], [-4.45, 1.98, 35.7], [-4.23, 5.7, 35.61], [-2.07, 5.06, 35.28], [-2.16, 2.63, 35.21], [-7.56, 5.6, 34.37], [-7.69, 2.08, 34.32], [-5.6, 2.76, 33.87], [-5.31, 4.97, 33.66], [-1.59, 5.65, 33.09], [-1.37, 1.97, 32.99], [-9.02, 2.71, 32.78], [-9.1, 4.82, 32.68], [-4.44, 1.85, 32.15], [-4.6, 5.74, 31.75], [-2.71, 5.06, 31.18], [-2.56, 2.81, 31.18], [-8.27, 2.0, 30.93], [-7.87, 5.79, 31.18], [-6.02, 5.21, 30.14], [-6.06, 2.9, 30.76]], "relaxed_positions_A": [[-4.8, 4.1, 6.6], [-6.4, 5.88, 7.74], [-4.8, 1.88, 8.51], [-6.4, 4.86, 10.04], [-4.8, 2.97, 10.96], [-6.4, 1.08, 11.91], [-4.8, 4.06, 13.36], [-6.4, 0.0, 14.31], [-4.8, 1.9, 15.26], [-6.4, 4.87, 16.71], [-4.8, 2.98, 17.66], [-6.4, 1.08, 18.6], [-4.8, 4.06, 20.06], [-6.4, 0.0, 21.0], [-4.8, 1.9, 21.95], [-6.4, 4.87, 23.4], [-4.81, 3.0, 24.32], [-6.35, 1.09, 25.29], [-4.78, 4.12, 26.67], [-6.13, 0.08, 27.68], [-4.73, 2.05, 28.53], [-1.6, 4.1, 6.6], [-3.2, 5.88, 7.74], [-1.6, 1.88, 8.51], [-3.2, 4.86, 10.04], [-1.6, 2.97, 10.96], [-3.2, 1.08, 11.91], [-1.6, 4.06, 13.36], [-3.2, 0.0, 14.31], [-1.6, 1.9, 15.26], [-3.2, 4.87, 16.71], [-1.6, 2.98, 17.66], [-3.2, 1.08, 18.6], [-1.6, 4.06, 20.06], [-3.2, 0.0, 21.0], [-1.6, 1.9, 21.95], [-3.2, 4.87, 23.4], [-1.61, 2.99, 24.35], [-3.2, 1.1, 25.27], [-1.67, 4.04, 26.8], [-3.21, 0.11, 27.58], [-1.71, 1.94, 28.83], [-8.0, 4.1, 6.6], [-9.6, 5.88, 7.74], [-8.0, 1.88, 8.51], [-0.0, 4.86, 10.04], [-8.01, 2.97, 10.96], [0.0, 1.08, 11.91], [-8.0, 4.06, 13.36], [0.0, 0.0, 14.31], [-8.0, 1.9, 15.26], [0.0, 4.87, 16.71], [-8.0, 2.98, 17.66], [0.0, 1.08, 18.6], [-8.0, 4.06, 20.06], [0.0, 0.0, 21.0], [-8.0, 1.9, 21.95], [0.0, 4.87, 23.4], [-8.0, 3.0, 24.41], [-0.05, 1.1, 25.25], [-8.03, 4.34, 26.82], [-0.34, 0.12, 27.57], [-8.07, 1.76, 28.05], [-4.89, 0.09, 48.65], [-5.43, 2.27, 49.42], [-3.55, 2.87, 48.39], [-2.79, 4.95, 48.79], [-8.6, 0.18, 47.53], [-8.67, 2.19, 48.32], [-6.73, 2.79, 47.8], [-6.73, 4.93, 47.66], [-2.3, 1.81, 46.92], [-2.32, 5.64, 46.85], [-0.4, 4.89, 46.4], [-0.19, 2.59, 46.41], [-6.07, 2.05, 45.85], [-5.8, 5.77, 45.75], [-3.69, 5.07, 45.3], [-3.79, 2.63, 45.19], [-9.21, 5.67, 44.27], [-9.32, 2.11, 44.24], [-7.19, 2.75, 43.94], [-6.94, 4.99, 43.85], [-2.97, 5.74, 43.26], [-2.95, 2.02, 42.98], [-0.98, 2.74, 42.64], [-1.01, 4.85, 42.54], [-6.32, 1.87, 42.03], [-6.34, 5.71, 41.93], [-4.37, 5.01, 41.59], [-4.37, 2.77, 41.34], [-0.38, 2.02, 40.73], [-0.16, 5.74, 40.63], [-7.62, 5.07, 40.34], [-7.69, 2.66, 40.22], [-3.66, 5.65, 39.34], [-3.76, 2.12, 39.24], [-1.62, 2.75, 38.93], [-1.37, 4.99, 38.84], [-7.01, 5.74, 38.25], [-6.98, 2.02, 37.97], [-5.01, 2.74, 37.63], [-5.04, 4.85, 37.53], [-0.75, 1.87, 37.02], [-0.77, 5.71, 36.92], [-8.4, 5.01, 36.58], [-8.4, 2.77, 36.33], [-4.41, 2.02, 35.72], [-4.19, 5.74, 35.62], [-2.03, 5.11, 35.29], [-2.13, 2.68, 35.21], [-7.53, 5.66, 34.38], [-7.67, 2.13, 34.3], [-5.56, 2.8, 33.88], [-5.28, 5.01, 33.68], [-1.54, 5.74, 33.09], [-1.34, 2.04, 33.0], [-8.99, 2.76, 32.76], [-9.07, 4.88, 32.69], [-4.39, 1.88, 32.18], [-4.58, 5.77, 31.76], [-2.69, 5.08, 31.21], [-2.52, 2.83, 31.13], [-8.26, 2.08, 30.88], [-7.87, 5.88, 31.19], [-6.01, 5.27, 30.18], [-6.02, 2.94, 30.81]], "largest_force_eV_per_A": 0.045}, "notes_on_the_results": {"warnings": ["The joined cell has next to no gap in r²SCAN, so the offsets depend on how the states there are filled."]}, "run_times": ["structure search with the learned potential PET-MAD and D3 (127 atoms): 292 s on 16 vCPUs (AMD EPYC).", "r²SCAN+rVV10 potentials and edges of a bulk crystal in our DFT code, 2 runs (6 to 16 atoms): 5 to 19 s each on 16 vCPUs (AMD EPYC, Intel Xeon).", "HSE06 band edges of a bulk crystal in our DFT code, 2 runs (6 to 16 atoms): 22 to 38 s each on 16 vCPUs (Intel Xeon).", "r²SCAN+rVV10 relaxation of a slab in our DFT code, 3 runs (63 to 127 atoms): 81 to 1,066 s each on 16 vCPUs (Intel Xeon).", "r²SCAN+rVV10 single point of a slab in our DFT code, 3 runs (63 to 127 atoms): 30 to 203 s each on 16 vCPUs (Intel Xeon)."]}